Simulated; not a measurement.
{"material": "I-43d Bi₄Si₃O₁₂(100) on P4/nmm SnO(001)", "family": "junctions of semiconductors and insulators", "design": {"substrate": "SnO", "film": "Bi4Si3O12", "fit": 1}, "method": "One abrupt interface between two stoichiometric slabs in vacuum, at 0 K, with the film strained to the substrate. Indices are on the axes of each space group's standard setting. Each crystal was relaxed beforehand in r²SCAN+rVV10 in VASP. The learned potential PET-MAD ranked its faces and endings, and with D3 chose the arrangement, and but for magnetic metals and some other magnets set the film's thinning and inner displacements and each slab's far face, which DFT holds as they are. r²SCAN+rVV10 in our DFT code (PAW, 480 eV, dipole correction) relaxed up to 6 Å on each side of the interface, and the same atoms of each slab alone, for up to three pairs of endings. The values are those of the pair with the highest work of separation less the cost of its two cuts, which is the potential's less what the bare slabs gain in DFT. Band edges are those of the unstrained bulk crystals in HSE06, plus any spin–orbit shift, lined up by the atoms' potentials in each slab's middle, and followed to the interface along any field there. The spin–orbit shifts of SnO and Bi₄Si₃O₁₂ are HSE06's own, on that build. They're how far the whole zone's edges move, against the mean potential, when the coupling is turned on.", "check_against_measurements": {"summary": "The valence offsets were compared with published measurements on 103 pairs, whatever face was measured, and the conduction offsets on 40, many of them derived from measured gaps. They were 0.91 and 0.93 eV off (root mean square). Half of the valence offsets were within 0.38 eV, but 19 missed by over 1 eV, and the worst by 3.9 eV. Sorted afterwards, those with a face that is said to be made neutral by a partly filled plane, or with a warning of a field, did no better than predicting no change, and those with a gap of over 6 eV were about 1.2 eV off. The work and the dipole are unchecked. About a fifth of the library was added after this comparison: most of its magnets, ordered alloys and semimetals, every crystal of over 24 atoms, and those with Pr, Nd or a noble gas.", "properties": {"valence offset": {"bar": "missed, with a mean error in a change of 0.92 eV, against a bar of 0.35 and 1.76 for predicting no change", "least_change_taken_as_resolved": "0.95 eV"}, "conduction offset": {"bar": "missed, with a mean error in a change of 0.70 eV, against a bar of 0.35 and 1.42 for predicting no change", "least_change_taken_as_resolved": "0.95 eV"}}}, "warnings": ["Only those faces of Bi₄Si₃O₁₂ that have small cells were tried, so it may have one of lower energy.", "Nothing tests how far the two crystals would react in time, or whether this interface could be grown. Other faces, endings or oxygen contents can give very different values."], "caution": "Some of these results are doubtful; see the notes after them.", "substrate": {"formula": "SnO", "space_group": "P4/nmm", "lattice_lengths_A": [3.797, 3.797, 4.771], "face": "(001)", "cells_in_the_ending": 1, "outer_planes_before_relaxing": "Sn, O₂ at 1.2 Å, Sn at 2.3 Å", "on_the_relaxed_bare_face": "each element's outermost atom lies at a depth of 0.0 Å for Sn and 1.2 Å for O", "hse06_gap_eV": 0.24, "r2scan_rvv10_gap_without_spin_orbit_coupling_eV": -0.01, "spin_orbit_coupling_included": true, "bare_ionisation_energy_eV": 4.37, "bare_electron_affinity_eV": 4.13}, "film": {"formula": "Bi4Si3O12", "space_group": "I-43d", "lattice_lengths_A": [10.239, 10.239, 10.239], "face": "(100)", "cells_in_the_ending": 1, "outer_planes_before_relaxing": "O, O at 0.6 Å, Si at 1.2 Å, O₃ at 1.7 Å (the cut goes through a plane of Si₂, and leaves it partly filled, with Si)", "on_the_relaxed_bare_face": "each element's outermost atom lies at a depth of 0.0 Å for O, 1.1 Å for Si and 1.3 Å for Bi", "note": "The lattice lengths are the unstrained crystal's, and the bare levels the strained film's.", "hse06_gap_eV": 4.69, "r2scan_rvv10_gap_without_spin_orbit_coupling_eV": 4.54, "spin_orbit_coupling_included": true, "bare_ionisation_energy_eV": 7.49, "bare_electron_affinity_eV": 2.8}, "fit": "1 cell of Bi₄Si₃O₁₂(100) on 8 of SnO(001), with [001] along [110], in 115.4 Å² and 312 atoms; the film is strained by +4.9% and +4.9% in the plane and −1.7% along its normal", "values": {"valence_offset_eV": -2.94, "conduction_offset_eV": 1.52, "work_of_separation_J_per_m2": 0.23, "shortest_distance_across_A": 2.08, "interface_dipole_eV": 0.18, "alignment": "straddling (type I), with the lower conduction edge in SnO and the higher valence edge in SnO"}, "standard_errors": {}, "definitions": {"valence_offset_eV": "The film's valence edge less the substrate's.", "conduction_offset_eV": "The film's conduction edge less the substrate's.", "work_of_separation_J_per_m2": "The energy to part the interface into two relaxed slabs, with the film still strained.", "shortest_distance_across_A": "The shortest distance between an atom of the substrate and one of the film.", "interface_dipole_eV": "How far joining raises the film's levels against the substrate's, from where a common vacuum level puts them."}, "search": ["the learned potential PET-MAD, with D3's dispersion, relaxed 32 placings, and has a work of separation of 0.38 J/m² for this one", "SnO ends, before relaxing and in one cell of its face, in Sn, O₂ at 1.2 Å, Sn at 2.3 Å", "Bi₄Si₃O₁₂ ends, before relaxing and in one cell of its face, in O, O at 0.6 Å, Si at 1.2 Å, O₃ at 1.7 Å (the cut goes through a plane of Si₂, and leaves it partly filled, with Si)"], "other_endings": [], "bonding": "shortest distance across 2.08 Å (O–Sn, the film's atom first); contacts within 1.17 times their covalent radii and 0.7 Å of both atoms' shortest: O–Sn 2.6 per nm² at 2.08–2.11 Å, Si–Sn 0.9 per nm² at 2.76 Å", "structure": {"cell_A": [[7.594, 7.594, 0.0], [-7.594, 7.594, 0.0], [0.0, 0.0, 57.6]], "symbols": "Sn O O Sn Sn O O Sn Sn O O Sn Sn O O Sn Sn O O Sn Sn O O Sn Sn O O Sn Sn O O Sn Sn O O Sn Sn O O Sn Sn O O Sn Sn O O Sn Sn O O Sn Sn O O Sn Sn O O Sn Sn O O Sn Sn O O Sn Sn O O Sn Sn O O Sn Sn O O Sn Sn O O Sn Sn O O Sn Sn O O Sn Sn O O Sn Sn O O Sn Sn O O Sn Sn O O Sn Sn O O Sn Sn O O Sn Sn O O Sn Sn O O Sn Sn O O Sn Sn O O Sn Sn O O Sn Sn O O Sn Sn O O Sn Sn O O Sn Sn O O Sn Sn O O Sn Sn O O Sn O O Si O O O Bi Bi O Si O O Bi Bi O O O O Si Si O O O O Bi Bi O O Si O O Bi Bi O O O O Si Si O O O O Bi Bi O O Si O O Bi Bi O O O O Si Si O O O O Bi Bi O O Si O O Bi Bi O O O O Si Si O O O O Bi Bi O O Si O O Bi Bi O O O O Si Si O O O O Bi Bi O O Si O O Bi Bi O O O O Si Si O O O O Bi Bi O O Si O O Bi Bi O O O O Si Si O O O O Bi Bi O O Si O Bi Bi O O O Si O O", "substrate_atoms": 160, "positions_from_the_learned_potential_A": [[-3.8, 5.7, 6.67], [3.79, 11.4, 7.83], [-1.9, 5.7, 7.84], [-1.9, 3.8, 8.99], [-3.8, 5.7, 11.58], [-3.8, 3.8, 12.73], [-1.9, 5.7, 12.73], [-1.9, 3.8, 13.88], [-3.8, 5.7, 16.35], [-3.8, 3.8, 17.5], [-1.9, 5.7, 17.5], [-1.9, 3.8, 18.65], [-3.8, 5.7, 21.12], [-3.8, 3.8, 22.27], [-1.9, 5.7, 22.27], [-1.9, 3.8, 23.42], [-3.69, 5.71, 26.23], [-3.59, 3.74, 27.27], [-1.88, 5.78, 27.59], [-1.84, 3.7, 28.47], [-3.8, 9.5, 6.67], [-3.8, 7.6, 7.83], [-1.9, 9.5, 7.84], [-1.9, 7.6, 8.99], [-3.8, 9.49, 11.58], [-3.8, 7.59, 12.73], [-1.9, 9.49, 12.73], [-1.9, 7.59, 13.88], [-3.8, 9.49, 16.35], [-3.8, 7.59, 17.5], [-1.9, 9.49, 17.5], [-1.9, 7.59, 18.65], [-3.8, 9.49, 21.12], [-3.8, 7.59, 22.27], [-1.9, 9.49, 22.27], [-1.9, 7.59, 23.42], [-3.8, 9.49, 26.24], [-3.78, 7.59, 27.39], [-2.05, 9.56, 27.6], [-2.02, 7.68, 28.67], [-0.0, 1.9, 6.67], [7.59, 7.6, 7.83], [1.89, 1.9, 7.84], [-5.7, 7.6, 8.99], [0.0, 1.9, 11.58], [0.0, 0.0, 12.73], [1.9, 1.9, 12.73], [-5.7, 7.59, 13.88], [0.0, 1.9, 16.35], [0.0, 0.0, 17.5], [1.9, 1.9, 17.5], [-5.7, 7.59, 18.65], [0.0, 1.9, 21.12], [0.0, 0.0, 22.27], [1.9, 1.9, 22.27], [-5.7, 7.59, 23.42], [0.07, 1.95, 25.96], [0.06, 15.07, 26.87], [1.82, 1.9, 27.22], [-5.82, 7.51, 28.44], [-0.0, 5.7, 6.67], [-0.01, 3.8, 7.83], [1.89, 5.7, 7.84], [1.89, 3.8, 8.99], [-0.0, 5.7, 11.58], [0.0, 3.8, 12.73], [1.9, 5.7, 12.73], [1.9, 3.8, 13.88], [-0.0, 5.7, 16.35], [0.0, 3.8, 17.5], [1.9, 5.7, 17.5], [1.9, 3.8, 18.65], [-0.0, 5.7, 21.12], [0.0, 3.8, 22.27], [1.9, 5.7, 22.27], [1.9, 3.8, 23.42], [-0.07, 5.83, 26.32], [-0.05, 3.87, 27.2], [1.81, 5.78, 27.51], [1.79, 3.74, 28.47], [-0.0, 9.5, 6.67], [-0.01, 7.6, 7.83], [1.89, 9.5, 7.84], [1.89, 7.6, 8.99], [0.0, 9.49, 11.58], [0.0, 7.59, 12.73], [1.9, 9.49, 12.73], [1.9, 7.59, 13.88], [0.0, 9.49, 16.35], [0.0, 7.59, 17.5], [1.9, 9.49, 17.5], [1.9, 7.59, 18.65], [0.0, 9.49, 21.12], [0.0, 7.59, 22.27], [1.9, 9.49, 22.27], [1.9, 7.59, 23.42], [-0.06, 9.5, 26.3], [-0.08, 7.75, 27.68], [1.93, 9.69, 27.03], [1.73, 7.47, 28.78], [-0.0, 13.29, 6.67], [-0.01, 11.4, 7.83], [1.89, 13.29, 7.84], [1.89, 11.4, 8.99], [-0.0, 13.29, 11.58], [-0.0, 11.39, 12.73], [1.9, 13.29, 12.73], [1.9, 11.39, 13.88], [-0.0, 13.29, 16.35], [-0.0, 11.39, 17.5], [1.9, 13.29, 17.5], [1.9, 11.39, 18.65], [-0.0, 13.29, 21.12], [-0.0, 11.39, 22.27], [1.9, 13.29, 22.27], [1.9, 11.39, 23.42], [0.12, 13.05, 26.05], [-0.07, 11.34, 27.53], [1.96, 13.15, 27.29], [2.0, 11.29, 28.44], [3.79, 5.7, 6.67], [3.79, 3.8, 7.83], [5.69, 5.7, 7.84], [-1.9, 11.4, 8.99], [3.8, 5.7, 11.58], [3.8, 3.8, 12.73], [5.7, 5.7, 12.73], [-1.9, 11.39, 13.88], [3.8, 5.7, 16.35], [3.8, 3.8, 17.5], [5.7, 5.7, 17.5], [-1.9, 11.39, 18.65], [3.8, 5.7, 21.12], [3.8, 3.8, 22.27], [5.7, 5.7, 22.27], [-1.9, 11.39, 23.42], [3.63, 5.67, 26.13], [3.68, 3.85, 27.42], [-1.96, 13.15, 27.09], [-1.98, 11.5, 28.51], [3.79, 9.5, 6.67], [3.79, 7.6, 7.83], [5.69, 9.5, 7.84], [5.69, 7.6, 8.99], [3.8, 9.49, 11.58], [3.8, 7.59, 12.73], [-1.9, 1.9, 12.73], [5.7, 7.59, 13.88], [3.8, 9.49, 16.35], [3.8, 7.59, 17.5], [-1.9, 1.9, 17.5], [5.7, 7.59, 18.65], [3.8, 9.49, 21.12], [3.8, 7.59, 22.27], [-1.9, 1.9, 22.27], [5.7, 7.59, 23.42], [3.77, 9.51, 26.02], [3.93, 7.59, 27.11], [-1.68, 1.83, 27.28], [5.82, 7.47, 27.89], [-3.61, 6.9, 50.72], [-3.85, 4.16, 50.93], [-3.28, 5.46, 50.13], [-1.41, 8.53, 49.71], [-3.21, 10.86, 49.73], [-4.24, 5.28, 48.74], [-5.1, 7.97, 49.37], [1.95, 11.54, 49.69], [-1.75, 5.33, 49.52], [-2.25, 9.75, 49.03], [2.59, 9.66, 49.13], [1.02, 1.99, 49.04], [3.26, 4.93, 48.42], [-0.5, 6.82, 48.77], [2.64, 7.07, 48.5], [1.11, 4.62, 48.51], [-3.44, 8.85, 48.17], [-1.15, 10.52, 48.12], [0.83, 3.09, 47.92], [2.68, 8.59, 47.93], [-5.66, 7.27, 47.4], [1.19, 12.1, 47.47], [4.11, 8.9, 47.12], [-0.61, 2.98, 47.16], [5.93, 7.81, 46.97], [-2.54, 4.08, 47.06], [2.09, 3.01, 46.79], [1.42, 8.82, 46.87], [1.64, 13.45, 46.64], [-1.41, 6.0, 46.7], [4.76, 5.99, 46.59], [-3.94, 9.14, 46.06], [-0.1, 10.41, 46.34], [-1.41, 8.5, 45.9], [-2.88, 11.0, 45.87], [0.3, 13.85, 45.75], [-4.6, 5.46, 45.78], [4.53, 4.94, 45.34], [-1.16, 6.98, 45.37], [5.93, 8.41, 44.99], [-2.56, 3.46, 44.98], [3.01, 5.19, 44.78], [0.36, 6.7, 44.78], [2.2, 7.84, 44.53], [1.17, 4.04, 44.53], [-1.95, 12.82, 44.19], [-2.27, 6.65, 44.19], [-2.11, 2.14, 44.12], [-5.2, 9.89, 44.05], [0.97, 9.58, 44.05], [-4.01, 5.41, 43.71], [-0.22, 14.05, 43.71], [-5.16, 7.26, 43.46], [0.93, 12.21, 43.46], [4.16, 9.28, 43.26], [-0.79, 2.59, 43.26], [0.74, 10.69, 42.87], [-4.97, 8.78, 42.87], [2.09, 7.27, 42.47], [1.27, 4.6, 42.46], [-3.45, 9.0, 42.28], [-0.77, 10.47, 42.28], [-1.6, 7.84, 42.02], [-2.62, 11.62, 42.02], [1.86, 10.48, 41.69], [-6.09, 8.98, 41.69], [1.68, 5.94, 41.61], [-1.36, 13.36, 41.53], [-2.87, 6.12, 41.53], [3.6, 9.22, 41.2], [-0.22, 2.65, 41.19], [6.21, 8.4, 40.94], [-2.84, 3.48, 40.94], [0.34, 6.35, 40.75], [3.02, 5.53, 40.75], [-3.07, 4.99, 40.35], [6.43, 6.89, 40.35], [-1.66, 8.41, 39.96], [-2.56, 11.06, 39.95], [-4.58, 5.19, 39.75], [0.36, 14.29, 39.75], [-5.39, 7.84, 39.5], [1.17, 11.63, 39.5], [-1.95, 5.22, 39.16], [5.32, 6.65, 39.16], [-2.11, 9.74, 39.09], [2.4, 9.89, 39.02], [0.97, 1.98, 39.02], [3.58, 5.41, 38.68], [-0.22, 6.46, 38.68], [2.44, 7.26, 38.43], [0.93, 4.62, 38.43], [-3.43, 9.28, 38.23], [-0.79, 10.19, 38.23], [0.74, 3.1, 37.84], [2.63, 8.78, 37.84], [-5.5, 7.27, 37.44], [1.27, 12.19, 37.43], [4.14, 9.0, 37.25], [-0.77, 2.87, 37.25], [5.99, 7.84, 36.99], [-2.62, 4.03, 36.99], [1.86, 2.89, 36.66], [1.51, 8.98, 36.66], [-5.91, 5.94, 36.58], [-1.36, 5.77, 36.5], [4.73, 6.12, 36.5], [-4.0, 9.22, 36.17], [-0.22, 10.25, 36.16], [-1.38, 8.4, 35.91], [-2.84, 11.07, 35.91], [0.33, 13.95, 35.76], [-4.58, 5.56, 35.67], [4.5, 4.99, 35.32], [-1.15, 6.89, 35.34], [5.95, 8.4, 34.89], [-2.59, 3.43, 34.86], [2.98, 5.27, 34.77], [0.4, 6.7, 34.78], [2.18, 7.82, 34.58], [1.16, 4.06, 34.59], [-2.07, 12.79, 34.06], [-2.15, 6.64, 34.05], [-1.96, 2.16, 34.01], [-5.12, 9.97, 34.08], [0.8, 9.44, 33.96], [-4.01, 5.53, 33.68], [-0.3, 14.04, 33.71], [-5.01, 7.4, 33.28], [0.84, 12.14, 33.55], [4.59, 9.3, 32.87], [-0.52, 2.68, 33.38], [0.81, 10.67, 32.85], [-4.67, 8.95, 32.87], [2.12, 7.39, 32.34], [1.21, 4.74, 32.44], [-3.06, 9.14, 32.66], [-0.6, 10.36, 32.02], [-1.24, 8.29, 32.16], [-2.8, 11.9, 31.71], [2.11, 10.58, 31.92], [-5.37, 9.5, 31.52], [1.8, 5.95, 31.51], [-1.5, 13.55, 31.62], [3.37, 9.08, 31.13], [0.27, 2.65, 31.33], [-0.2, 0.54, 31.42], [0.76, 6.3, 30.33], [3.25, 5.51, 30.89], [6.48, 7.14, 30.57], [-0.47, 14.08, 29.23], [5.2, 7.91, 29.85]], "relaxed_positions_A": [[-3.8, 5.7, 6.67], [3.79, 11.4, 7.83], [-1.9, 5.7, 7.84], [-1.9, 3.8, 8.99], [-3.8, 5.7, 11.58], [-3.8, 3.8, 12.73], [-1.9, 5.7, 12.73], [-1.9, 3.8, 13.88], [-3.8, 5.7, 16.35], [-3.8, 3.8, 17.5], [-1.9, 5.7, 17.5], [-1.9, 3.8, 18.65], [-3.8, 5.7, 21.12], [-3.8, 3.8, 22.27], [-1.9, 5.7, 22.27], [-1.9, 3.8, 23.42], [-3.73, 5.61, 25.94], [-3.55, 3.64, 27.15], [-1.89, 5.76, 27.12], [-1.78, 3.85, 28.35], [-3.8, 9.5, 6.67], [-3.8, 7.6, 7.83], [-1.9, 9.5, 7.84], [-1.9, 7.6, 8.99], [-3.8, 9.49, 11.58], [-3.8, 7.59, 12.73], [-1.9, 9.49, 12.73], [-1.9, 7.59, 13.88], [-3.8, 9.49, 16.35], [-3.8, 7.59, 17.5], [-1.9, 9.49, 17.5], [-1.9, 7.59, 18.65], [-3.8, 9.49, 21.12], [-3.8, 7.59, 22.27], [-1.9, 9.49, 22.27], [-1.9, 7.59, 23.42], [-3.84, 9.46, 26.01], [-3.88, 7.49, 26.99], [-2.1, 9.44, 27.37], [-2.13, 7.53, 28.43], [-0.0, 1.9, 6.67], [7.59, 7.6, 7.83], [1.89, 1.9, 7.84], [-5.7, 7.6, 8.99], [0.0, 1.9, 11.58], [0.0, 0.0, 12.73], [1.9, 1.9, 12.73], [-5.7, 7.59, 13.88], [0.0, 1.9, 16.35], [0.0, 0.0, 17.5], [1.9, 1.9, 17.5], [-5.7, 7.59, 18.65], [0.0, 1.9, 21.12], [0.0, 0.0, 22.27], [1.9, 1.9, 22.27], [-5.7, 7.59, 23.42], [0.1, 1.99, 25.97], [0.1, 15.03, 26.76], [1.87, 1.89, 27.11], [-5.77, 7.44, 28.25], [-0.0, 5.7, 6.67], [-0.01, 3.8, 7.83], [1.89, 5.7, 7.84], [1.89, 3.8, 8.99], [0.0, 5.7, 11.58], [0.0, 3.8, 12.73], [1.9, 5.7, 12.73], [1.9, 3.8, 13.88], [0.0, 5.7, 16.35], [0.0, 3.8, 17.5], [1.9, 5.7, 17.5], [1.9, 3.8, 18.65], [0.0, 5.7, 21.12], [0.0, 3.8, 22.27], [1.9, 5.7, 22.27], [1.9, 3.8, 23.42], [0.06, 5.89, 26.16], [0.12, 4.0, 27.12], [2.03, 5.87, 27.44], [1.91, 3.8, 28.36], [-0.0, 9.5, 6.67], [-0.01, 7.6, 7.83], [1.89, 9.5, 7.84], [1.89, 7.6, 8.99], [0.0, 9.49, 11.58], [0.0, 7.59, 12.73], [1.9, 9.49, 12.73], [1.9, 7.59, 13.88], [0.0, 9.49, 16.35], [0.0, 7.59, 17.5], [1.9, 9.49, 17.5], [1.9, 7.59, 18.65], [0.0, 9.49, 21.12], [0.0, 7.59, 22.27], [1.9, 9.49, 22.27], [1.9, 7.59, 23.42], [-0.12, 9.42, 26.17], [-0.06, 7.66, 27.58], [1.88, 9.69, 26.84], [1.72, 7.48, 28.8], [-0.0, 13.29, 6.67], [-0.01, 11.4, 7.83], [1.89, 13.29, 7.84], [1.89, 11.4, 8.99], [0.0, 13.29, 11.58], [0.0, 11.39, 12.73], [1.9, 13.29, 12.73], [1.9, 11.39, 13.88], [0.0, 13.29, 16.35], [0.0, 11.39, 17.5], [1.9, 13.29, 17.5], [1.9, 11.39, 18.65], [0.0, 13.29, 21.12], [0.0, 11.39, 22.27], [1.9, 13.29, 22.27], [1.9, 11.39, 23.42], [0.05, 13.04, 25.93], [-0.16, 11.28, 27.34], [1.93, 13.04, 27.09], [1.95, 11.26, 28.27], [3.79, 5.7, 6.67], [3.79, 3.8, 7.83], [5.69, 5.7, 7.84], [-1.9, 11.4, 8.99], [3.8, 5.7, 11.58], [3.8, 3.8, 12.73], [5.7, 5.7, 12.73], [-1.9, 11.39, 13.88], [3.8, 5.7, 16.35], [3.8, 3.8, 17.5], [5.7, 5.7, 17.5], [-1.9, 11.39, 18.65], [3.8, 5.7, 21.12], [3.8, 3.8, 22.27], [5.7, 5.7, 22.27], [-1.9, 11.39, 23.42], [3.71, 5.77, 26.04], [3.72, 3.82, 27.14], [-1.97, 13.22, 27.09], [-2.04, 11.4, 28.38], [3.79, 9.5, 6.67], [3.79, 7.6, 7.83], [5.69, 9.5, 7.84], [5.69, 7.6, 8.99], [3.8, 9.49, 11.58], [3.8, 7.59, 12.73], [-1.9, 1.9, 12.73], [5.7, 7.59, 13.88], [3.8, 9.49, 16.35], [3.8, 7.59, 17.5], [-1.9, 1.9, 17.5], [5.7, 7.59, 18.65], [3.8, 9.49, 21.12], [3.8, 7.59, 22.27], [-1.9, 1.9, 22.27], [5.7, 7.59, 23.42], [3.68, 9.54, 25.84], [4.11, 7.78, 26.95], [-1.29, 1.89, 27.58], [5.9, 7.53, 27.88], [-3.67, 6.89, 50.69], [-3.91, 4.15, 50.9], [-3.34, 5.45, 50.11], [-1.46, 8.51, 49.69], [-3.27, 10.85, 49.7], [-4.3, 5.26, 48.72], [-5.16, 7.95, 49.35], [1.89, 11.52, 49.66], [-1.81, 5.32, 49.49], [-2.31, 9.73, 49.0], [2.53, 9.64, 49.1], [0.96, 1.97, 49.01], [3.2, 4.91, 48.39], [-0.56, 6.81, 48.74], [2.58, 7.05, 48.48], [1.05, 4.61, 48.48], [-3.5, 8.83, 48.14], [-1.21, 10.5, 48.1], [0.77, 3.08, 47.89], [2.62, 8.58, 47.9], [-5.72, 7.26, 47.37], [1.13, 12.09, 47.45], [4.05, 8.88, 47.09], [-0.67, 2.96, 47.13], [5.87, 7.79, 46.95], [-2.6, 4.06, 47.03], [2.03, 2.99, 46.76], [1.36, 8.81, 46.85], [1.59, 13.43, 46.61], [-1.47, 5.98, 46.67], [4.7, 5.98, 46.57], [-4.0, 9.12, 46.03], [-0.16, 10.39, 46.31], [-1.46, 8.48, 45.87], [-2.94, 10.99, 45.84], [0.24, 13.83, 45.72], [-4.65, 5.45, 45.75], [4.47, 4.92, 45.32], [-1.22, 6.97, 45.35], [5.87, 8.4, 44.96], [-2.62, 3.45, 44.96], [2.95, 5.17, 44.75], [0.3, 6.68, 44.76], [2.15, 7.82, 44.51], [1.11, 4.02, 44.51], [-2.01, 12.8, 44.17], [-2.33, 6.64, 44.17], [-2.17, 2.13, 44.1], [-5.26, 9.88, 44.03], [0.91, 9.56, 44.02], [-4.07, 5.4, 43.69], [-0.27, 14.04, 43.68], [-5.22, 7.24, 43.43], [0.87, 12.2, 43.43], [4.1, 9.26, 43.24], [-0.85, 2.58, 43.23], [0.68, 10.68, 42.84], [-5.03, 8.76, 42.84], [2.03, 7.26, 42.44], [1.22, 4.58, 42.44], [-3.51, 8.99, 42.25], [-0.83, 10.45, 42.25], [-1.66, 7.83, 41.99], [-2.68, 11.61, 42.0], [1.8, 10.47, 41.66], [-6.15, 8.96, 41.66], [1.62, 5.92, 41.58], [-1.42, 13.34, 41.5], [-2.93, 6.1, 41.5], [3.54, 9.21, 41.17], [-0.28, 2.64, 41.17], [6.15, 8.39, 40.91], [-2.9, 3.46, 40.91], [0.28, 6.33, 40.73], [2.96, 5.51, 40.72], [-3.13, 4.98, 40.32], [6.37, 6.87, 40.32], [-1.72, 8.4, 39.93], [-2.62, 11.04, 39.93], [-4.64, 5.17, 39.72], [0.3, 14.28, 39.73], [-5.45, 7.82, 39.48], [1.11, 11.62, 39.48], [-2.01, 5.21, 39.14], [5.26, 6.64, 39.13], [-2.17, 9.72, 39.07], [2.34, 9.88, 39.0], [0.91, 1.97, 38.99], [3.52, 5.4, 38.66], [-0.27, 6.44, 38.65], [2.38, 7.24, 38.4], [0.87, 4.6, 38.4], [-3.49, 9.26, 38.21], [-0.85, 10.17, 38.2], [0.68, 3.08, 37.81], [2.57, 8.76, 37.81], [-5.56, 7.26, 37.41], [1.22, 12.18, 37.41], [4.08, 8.99, 37.22], [-0.83, 2.86, 37.22], [5.93, 7.83, 36.96], [-2.68, 4.01, 36.97], [1.8, 2.87, 36.63], [1.45, 8.96, 36.63], [-5.97, 5.92, 36.55], [-1.42, 5.75, 36.47], [4.67, 6.1, 36.47], [-4.06, 9.21, 36.14], [-0.28, 10.23, 36.14], [-1.44, 8.39, 35.88], [-2.9, 11.06, 35.88], [0.27, 13.95, 35.75], [-4.64, 5.55, 35.66], [4.44, 4.97, 35.29], [-1.19, 6.87, 35.3], [5.92, 8.4, 34.89], [-2.63, 3.41, 34.87], [2.94, 5.2, 34.69], [0.38, 6.69, 34.89], [2.12, 7.85, 34.38], [1.07, 4.07, 34.54], [-2.11, 12.8, 34.03], [-2.22, 6.58, 34.05], [-2.05, 2.14, 34.0], [-5.23, 9.96, 34.09], [1.05, 9.69, 34.02], [-4.1, 5.53, 33.63], [-0.25, 14.14, 33.65], [-5.13, 7.41, 33.32], [0.95, 12.32, 33.52], [4.43, 9.23, 32.94], [-0.64, 2.66, 33.3], [0.91, 10.83, 32.83], [-4.76, 8.96, 32.87], [1.44, 7.32, 32.4], [1.07, 4.61, 32.38], [-3.16, 9.17, 32.69], [-0.55, 10.5, 32.14], [-1.19, 8.39, 32.3], [-2.78, 11.92, 31.99], [2.18, 10.82, 31.85], [-5.52, 9.47, 31.53], [1.72, 5.92, 31.59], [-1.34, 13.39, 31.55], [3.61, 9.48, 30.96], [0.15, 2.64, 31.29], [-0.39, 0.54, 31.46], [1.0, 6.04, 30.14], [3.33, 5.73, 31.46], [6.46, 7.05, 30.54], [-0.34, 14.18, 29.19], [5.12, 7.68, 29.8]], "largest_force_eV_per_A": 0.051}, "notes_on_the_results": {"warnings": ["r²SCAN all but closes SnO's gap, so its edges are less sure.", "Bi₄Si₃O₁₂'s bare levels, and so the dipole, are those of its partly filled plane, and may be far from a real surface's. So may the line-up, where the crystals hardly bond.", "The joined cell has next to no gap in r²SCAN, so the offsets depend on how the states there are filled.", "The joined cell has rearranged, moving an atom of O in Bi₄Si₃O₁₂ by 1.3 Å, and another search could end elsewhere.", "The crystals have begun to react or mix, and the values include that. These atoms have lost at least half of their shortest bonds to their own crystal, and are bonded to the other: 1 Sn of SnO (from O to O).", "Alone, the slab of Bi₄Si₃O₁₂ has rearranged, moving an atom of Bi by 1.9 Å. Its bare levels are that slab's, and the work is measured against it.", "The comparison with measurements had no search of the whole zone, and took every spin–orbit shift from r²SCAN, so it doesn't test how the edges of SnO and Bi₄Si₃O₁₂ are found here."]}, "run_times": ["structure search with the learned potential PET-MAD and D3 (312 atoms): 1,255 s on 16 vCPUs (AMD EPYC).", "r²SCAN+rVV10 potentials and edges of a bulk crystal in our DFT code, 2 runs (4 to 38 atoms): 7 to 25 s each on 16 vCPUs (AMD EPYC, Intel Xeon).", "HSE06 band edges of a bulk crystal in our DFT code (4 atoms): 8 s on 16 vCPUs (AMD EPYC).", "HSE06 band edges of a bulk crystal in our DFT code (38 atoms): 42 s on 60 vCPUs (AMD EPYC).", "r²SCAN+rVV10 relaxation of a slab in our DFT code, 4 runs (152 to 312 atoms): 184 to 4,161 s each on 16 vCPUs (AMD EPYC, Intel Xeon).", "r²SCAN+rVV10 single point of a slab in our DFT code, 3 runs (152 to 312 atoms): 156 to 600 s each on 16 vCPUs (Intel Xeon).", "HSE06 band edges of SnO, at listed points and over the zone, in our DFT code (4 atoms): 9 s on 16 vCPUs (AMD EPYC).", "HSE06 band edges of SnO over the zone, without and with spin–orbit coupling, each started from r²SCAN, in our DFT code (4 atoms): 87 s on 16 vCPUs (Intel Xeon).", "HSE06 band edges of Bi₄Si₃O₁₂, at listed points and over the zone, in our DFT code (38 atoms): 83 s on 16 vCPUs (Intel Xeon).", "HSE06 band edges of Bi₄Si₃O₁₂ over the zone, without and with spin–orbit coupling, each started from r²SCAN, in our DFT code (38 atoms): 3,776 s on 16 vCPUs (Intel Xeon)."]}